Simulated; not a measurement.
{"series": "Ordered monolayers: R–SH → RS* + ½ H₂; bare Ni(111); 2.40 molecules per nm²", "what_changes": "the tail", "about": "These values are gathered from the members' own records, and the series may have further members that aren't given here. A pair of members is compared in the methods that have both. The methods disagree on it if two put it in opposite orders, each by more than any stated margin, and it's otherwise too close to tell if one is within that margin. Signs are counted likewise. A percentage is null where the mean size is within the margin. Agreement between methods doesn't show that they're right.", "quantities": [{"quantity": "the energy of the equation, per molecule, in eV", "methods_and_checks": ["Plane-wave PAW DFT in VASP 6.6.1, at 0 K with no vibrations. rev-vdW-DF2 relaxed the structures, and r²SCAN+rVV10, optB88-vdW and BEEF-vdW are single points on those. These calculations missed our marks against measured monolayers, as their changes of work function are off by 69 to 87%, mostly too negative, and their energies are unchecked. A second, harder search of 55 random layers found a packing over 0.1 eV lower for 3 of them, by up to 0.3 eV (16%). It moved their changes of work function, which depend strongly on the packing, by about 0.14 eV (12%) on average, and by up to 1.6 eV."], "members": [{"member": "R = 1H,1H,2H,2H-perfluorohexyl", "rev-vdW-DF2": -2.14, "r²SCAN+rVV10": -2.34, "optB88-vdW": -2.33, "BEEF-vdW": -1.72}, {"member": "R = 1H,1H,2H,2H-perfluorodecyl", "rev-vdW-DF2": -2.39, "r²SCAN+rVV10": -2.66, "optB88-vdW": -2.78, "BEEF-vdW": -2.09}], "agreement": {"margin": 0.1, "all methods": {"on_each_member's_sign": {"agree": 2, "disagree": 0}, "on_each_pair's_order": {"agree": 1, "disagree": 0}}, "r²SCAN+rVV10 against rev-vdW-DF2": {"on_each_member's_sign": {"agree": 2, "disagree": 0}, "on_each_pair's_order": {"agree": 1, "disagree": 0}, "mean_difference": -0.235, "mean_absolute_difference_as_percent_of_the_mean_size": 10.4, "mean_absolute_difference_in_changes_between_members_as_percent_of_their_mean_size": 28.0}, "optB88-vdW against rev-vdW-DF2": {"on_each_member's_sign": {"agree": 2, "disagree": 0}, "on_each_pair's_order": {"agree": 1, "disagree": 0}, "mean_difference": -0.29, "mean_absolute_difference_as_percent_of_the_mean_size": 12.8, "mean_absolute_difference_in_changes_between_members_as_percent_of_their_mean_size": 80.0}, "BEEF-vdW against rev-vdW-DF2": {"on_each_member's_sign": {"agree": 2, "disagree": 0}, "on_each_pair's_order": {"agree": 1, "disagree": 0}, "mean_difference": 0.36, "mean_absolute_difference_as_percent_of_the_mean_size": 15.9, "mean_absolute_difference_in_changes_between_members_as_percent_of_their_mean_size": 48.0}}}, {"quantity": "the change of work function, in eV", "methods_and_checks": ["Plane-wave PAW DFT in VASP 6.6.1, at 0 K with no vibrations. rev-vdW-DF2 relaxed the structures, and r²SCAN+rVV10, optB88-vdW and BEEF-vdW are single points on those. These calculations missed our marks against measured monolayers, as their changes of work function are off by 69 to 87%, mostly too negative, and their energies are unchecked. A second, harder search of 55 random layers found a packing over 0.1 eV lower for 3 of them, by up to 0.3 eV (16%). It moved their changes of work function, which depend strongly on the packing, by about 0.14 eV (12%) on average, and by up to 1.6 eV."], "members": [{"member": "R = 1H,1H,2H,2H-perfluorohexyl", "rev-vdW-DF2": -0.65, "r²SCAN+rVV10": -0.56, "optB88-vdW": -0.6, "BEEF-vdW": -0.5}, {"member": "R = 1H,1H,2H,2H-perfluorodecyl", "rev-vdW-DF2": -0.34, "r²SCAN+rVV10": -0.25, "optB88-vdW": -0.29, "BEEF-vdW": -0.18}], "agreement": {"margin": 0.3, "all methods": {"on_each_member's_sign": {"agree": 1, "disagree": 0, "too_close_to_tell": 1}, "on_each_pair's_order": {"agree": 1, "disagree": 0}}, "r²SCAN+rVV10 against rev-vdW-DF2": {"on_each_member's_sign": {"agree": 1, "disagree": 0, "too_close_to_tell": 1}, "on_each_pair's_order": {"agree": 1, "disagree": 0}, "mean_difference": 0.09, "mean_absolute_difference_as_percent_of_the_mean_size": 18.2, "mean_absolute_difference_in_changes_between_members_as_percent_of_their_mean_size": 0.0}, "optB88-vdW against rev-vdW-DF2": {"on_each_member's_sign": {"agree": 1, "disagree": 0, "too_close_to_tell": 1}, "on_each_pair's_order": {"agree": 1, "disagree": 0}, "mean_difference": 0.05, "mean_absolute_difference_as_percent_of_the_mean_size": 10.1, "mean_absolute_difference_in_changes_between_members_as_percent_of_their_mean_size": 0.0}, "BEEF-vdW against rev-vdW-DF2": {"on_each_member's_sign": {"agree": 1, "disagree": 0, "too_close_to_tell": 1}, "on_each_pair's_order": {"agree": 1, "disagree": 0}, "mean_difference": 0.155, "mean_absolute_difference_as_percent_of_the_mean_size": 31.3, "mean_absolute_difference_in_changes_between_members_as_percent_of_their_mean_size": 3.2}}}]}